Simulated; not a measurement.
{"formula": "Ba4YIr3O12", "space_group": "C2/m", "property": "phonon spectrum", "method": {"name": "harmonic phonons by finite displacements in r²SCAN", "program": "Our DFT code for the forces and phonopy 4.13 for the dynamical matrices, with our own scripts for the force constants, their interpolation and the sums", "known_error": "In our tests of r²SCAN, 11 of 136 crystals with a measured structure had an imaginary mode, and in 7 crystals whose lowest mode was at 20i to 73i cm⁻¹, VASP's lay within 9 cm⁻¹ of it. Those tests had phonopy's usual interpolation, and not this one, which hasn't been tested against measurement. It's least sure for the softest sound waves, which it can make too stiff or too soft, above all in layers, chains or molecules."}, "notes": ["The force constants are from frozen waves at 6 distinct wavevectors, on a superlattice that is at least 11 Å across.", "The electrons are smeared by 0.15 eV, which weakens any anomaly that comes from the Fermi surface.", "The zone's boundary is listed only where a wave doubles the cell.", "The k-points can move a metal's low modes far: in our tests a denser mesh raised one by half in one metal, and made a large imaginary one real in another.", "The spectrum is that of this magnetic state, and weak moments that the real metal lacks could hide an instability.", "A negative frequency is an imaginary one.", "Wavevectors q are in the reciprocal axes of the conventional cell.", "The values leave out spin–orbit coupling.", "The remaining notes are on the crystal's structure and ground state.", "The magnetic orders were compared without spin–orbit coupling, which is strong on Ir, and can change which is lowest.", "r²SCAN can choose the wrong magnetic order, or give one to a crystal that really has none."], "caution": "Some of these results are doubtful; see the notes after them.", "structure": {"cell": {"a": 10.121, "b": 5.928, "c": 10.431, "beta": 110.66}, "sites": [["Ba", "4i", 0.1278, 0, 0.3859], ["Ba", "4i", 0.2833, 0, 0.8586], ["Y", "2a", 0, 0, 0], ["Ir", "2d", 0, 0.5, 0.5], ["Ir", "4i", 0.4217, 0, 0.2421], ["O", "4i", 0.2286, 0, 0.1189], ["O", "4i", 0.3798, 0, 0.6186], ["O", "8j", 0.0321, 0.2613, 0.8645], ["O", "8j", 0.1153, 0.2608, 0.6315]], "relaxed_in": "r²SCAN", "starting_structure": "a guess, made by putting other elements into another crystal's structure, and relaxing or resizing it with learned potentials"}, "values": {"has_imaginary_modes": true, "most_imaginary_frequency_cm-1": -87, "most_imaginary_at": "q = (1, 0, 1/2)", "highest_frequency_cm-1": 798, "optical_frequencies_at_gamma_cm-1": [55, 56, 70, 72, 76, 78, 82, 87, 87, 96, 100, 102, 102, 105, 111, 112, 113, 155, 174, 183, 190, 190, 216, 225, 227, 232, 243, 247, 254, 273, 282, 288, 304, 305, 319, 322, 331, 337, 356, 398, 406, 414, 437, 442, 475, 536, 544, 549, 561, 580, 595, 610, 617, 618, 624, 630, 798], "frequencies_at_zone_boundary_cm-1": {"q = (1, 0, 1/2)": [-87, 52, 54, 59, 64, 70, 72, 74, 80, 87, 89, 90, 91, 95, 107, 108, 109, 111, 116, 121, 147, 158, 168, 183, 197, 205, 206, 211, 227, 230, 252, 261, 284, 284, 288, 296, 317, 324, 331, 337, 360, 363, 393, 396, 422, 443, 452, 462, 518, 525, 543, 555, 586, 590, 595, 609, 614, 627, 632, 770], "q = (1, 0, 0)": [-56, 49, 58, 63, 68, 69, 72, 75, 76, 84, 88, 95, 97, 98, 99, 103, 104, 116, 134, 140, 148, 158, 166, 171, 193, 194, 217, 220, 224, 234, 247, 255, 278, 291, 298, 298, 323, 324, 326, 337, 360, 364, 387, 397, 421, 441, 453, 462, 513, 529, 542, 555, 584, 595, 595, 603, 617, 625, 637, 767], "q = (0, 0, 1/2)": [26, 28, 40, 49, 60, 65, 71, 73, 82, 83, 94, 96, 98, 98, 100, 104, 107, 108, 116, 124, 137, 153, 171, 197, 205, 218, 218, 220, 224, 239, 255, 260, 273, 294, 298, 301, 302, 310, 322, 335, 341, 352, 400, 402, 417, 436, 442, 473, 538, 541, 549, 562, 582, 597, 606, 613, 618, 623, 634, 797], "q = (1/2, 1/2, 0)": [52, 60, 65, 66, 70, 70, 78, 83, 85, 86, 86, 92, 97, 100, 108, 113, 115, 119, 147, 149, 159, 170, 182, 196, 197, 214, 218, 221, 242, 243, 246, 266, 277, 279, 301, 306, 314, 324, 326, 331, 354, 362, 411, 411, 417, 438, 441, 466, 532, 544, 547, 557, 580, 599, 605, 615, 615, 624, 624, 770], "q = (1/2, 1/2, 1/2)": [56, 60, 62, 67, 70, 73, 74, 81, 82, 85, 88, 91, 100, 103, 106, 109, 114, 138, 138, 145, 161, 176, 183, 189, 195, 219, 219, 223, 230, 238, 243, 273, 281, 287, 302, 303, 313, 317, 326, 332, 352, 368, 410, 411, 415, 438, 441, 466, 532, 546, 549, 557, 582, 585, 610, 614, 621, 624, 626, 768]}, "dispersion_cm-1": {"(ζ, 0, 0)": {"ζ = 0": [0, 0, 0, 55, 56, 70, 72, 76, 78, 82, 87, 87, 96, 100, 102, 102, 105, 111, 112, 113, 155, 174, 183, 189, 190, 216, 225, 227, 232, 243, 247, 254, 273, 282, 288, 304, 305, 319, 322, 331, 337, 356, 398, 406, 414, 437, 442, 475, 536, 544, 549, 561, 580, 595, 610, 617, 618, 624, 630, 798], "ζ = 1/2*": [27, 35, 54, 59, 67, 69, 76, 79, 83, 85, 87, 94, 100, 102, 103, 103, 109, 112, 128, 133, 156, 167, 178, 189, 191, 209, 216, 223, 232, 235, 245, 246, 277, 284, 291, 295, 300, 327, 334, 335, 349, 356, 395, 400, 419, 437, 447, 469, 523, 536, 548, 554, 589, 590, 605, 611, 615, 624, 631, 782], "ζ = 1": [-56, 49, 58, 63, 68, 69, 72, 75, 76, 84, 88, 95, 97, 98, 99, 103, 104, 116, 134, 140, 148, 158, 166, 171, 193, 194, 217, 220, 224, 234, 247, 255, 278, 291, 298, 298, 323, 324, 326, 337, 360, 364, 387, 397, 421, 441, 453, 462, 513, 529, 542, 555, 584, 595, 595, 603, 617, 625, 637, 767]}, "(0, ζ, 0)": {"ζ = 0": [0, 0, 0, 55, 56, 70, 72, 76, 78, 82, 87, 87, 96, 100, 102, 102, 105, 111, 112, 113, 155, 174, 183, 189, 190, 216, 225, 227, 232, 243, 247, 254, 273, 282, 288, 304, 305, 319, 322, 331, 337, 356, 398, 406, 414, 437, 442, 475, 536, 544, 549, 561, 580, 595, 610, 617, 618, 624, 630, 798], "ζ = 1/2*": [48, 57, 59, 65, 69, 71, 76, 80, 85, 86, 87, 92, 97, 106, 112, 114, 116, 124, 144, 148, 156, 171, 178, 193, 208, 210, 218, 226, 231, 249, 254, 263, 278, 289, 293, 298, 315, 323, 326, 331, 352, 361, 409, 413, 416, 438, 440, 465, 531, 543, 549, 559, 576, 592, 608, 615, 618, 624, 626, 768], "ζ = 1": [-56, 49, 58, 63, 68, 69, 72, 75, 76, 84, 88, 95, 97, 98, 99, 103, 104, 116, 134, 140, 148, 158, 166, 171, 193, 194, 217, 220, 224, 234, 247, 255, 278, 291, 298, 298, 323, 324, 326, 337, 360, 364, 387, 397, 421, 441, 453, 462, 513, 529, 542, 555, 584, 595, 595, 603, 617, 625, 637, 767]}, "(0, 0, ζ)": {"ζ = 0": [0, 0, 0, 55, 56, 70, 72, 76, 78, 82, 87, 87, 96, 100, 102, 102, 105, 111, 112, 113, 155, 174, 183, 189, 190, 216, 225, 227, 232, 243, 247, 254, 273, 282, 288, 304, 305, 319, 322, 331, 337, 356, 398, 406, 414, 437, 442, 475, 536, 544, 549, 561, 580, 595, 610, 617, 618, 624, 630, 798], "ζ = 1/4*": [12, 13, 41, 52, 55, 69, 74, 75, 77, 84, 86, 94, 97, 98, 102, 104, 105, 109, 110, 113, 158, 165, 174, 185, 202, 217, 223, 224, 226, 241, 254, 254, 273, 287, 292, 303, 306, 315, 320, 334, 339, 354, 399, 404, 416, 436, 442, 474, 536, 543, 549, 561, 581, 596, 608, 615, 618, 623, 633, 797], "ζ = 1/2": [26, 28, 40, 49, 60, 65, 71, 73, 82, 83, 94, 96, 98, 98, 100, 104, 107, 108, 116, 124, 137, 153, 171, 197, 205, 218, 218, 220, 224, 239, 255, 260, 273, 294, 298, 301, 302, 310, 322, 335, 341, 352, 400, 402, 417, 436, 442, 473, 538, 541, 549, 562, 582, 597, 606, 613, 618, 623, 634, 797]}}, "density_of_states": {"bin_width_cm-1": 40, "percent_of_modes": [1, 12, 17, 5, 6, 8, 5, 8, 6, 2, 6, 4, 0, 6, 4, 8, 0, 0, 0, 2], "percent_imaginary": 0.1}, "mean_frequency_cm-1": null, "zero_point_energy_meV_per_atom": null, "vibrational_entropy_J_per_K_mol_atoms": null, "isochoric_heat_capacity_J_per_K_mol_atoms": null}, "ground_state": {"method": "r²SCAN", "program": "our DFT code", "energy_above_hull_meV_per_atom": 0, "magnetic_order": "antiferromagnetic"}, "notes_on_the_results": {"notes": ["For the interpolation, each force constant is shared among its pair's periodic images, with weights that fall as the seventh power of their distance, and the shares are then adjusted to meet Born and Huang's conditions of rotational invariance and zero stress. That leaves the modes at the superlattice's own wavevectors as they were calculated.", "The imaginary modes weren't calculated again with more k-points, although too few can make one where the bands are steep.", "There are imaginary modes at 2 of the 6 wavevectors that were calculated. The lowest calculated mode is 87i cm⁻¹ at q = (1, 0, 1/2). It has 78% of its kinetic energy on O, 12% on Ir and 10% on Ba. O moves furthest. So in r²SCAN the crystal would distort at 0 K, but that functional can invent such a mode in a magnetic metal. In our test it gave a stable ferromagnet (hcp Co) a mode of about 250i cm⁻¹ in two codes, where PBEsol has a real one at 266 cm⁻¹.", "The sums over the modes don't count as values, since they need every mode to be real. With every imaginary mode taken as a real one of the same size, the sums over the zone give a mean frequency of 287 cm⁻¹, a zero-point energy of 53.4 meV per atom, and at 298 K an entropy of 26.1 and a heat capacity of 20.6 J/(K·mol of atoms). The lowest gap in the spectrum runs from 368 to 387 cm⁻¹.", "It's calculated as a metal, without LO–TO splitting, so if the real crystal has a gap, the top of each band of modes may be too low.", "The forces are those of its calculated antiferromagnetic order at 0 K.", "The dispersion's lines are in the reciprocal axes of the conventional cell, and run from Γ up to the wave that doubles the primitive cell. A point with * is interpolated, which is least sure for the lowest branches, and can make a real mode imaginary, or an imaginary one real.", "The remaining notes are on the crystal's structure and ground state.", "Without a U, the gap in r²SCAN of a compound with moments on an open d shell can be several times too narrow."]}, "run_times": {"this_property": ["Our DFT code, r²SCAN single point, 161 runs (spin-polarised): from 36 s (20 atoms, 192 k-points) to 4.1 min (40 atoms, 96 k-points) on 16 vCPUs, summing to 5.8 h.", "phonopy, phonon spectrum and thermal properties from given force constants (20 atoms): 2 s on 4 vCPUs (AMD EPYC).", "phonopy, phonon spectrum and thermal properties from given force constants (20 atoms): 11 s on 1 vCPU (Intel Xeon).", "phonopy, phonon density of states from given force constants (20 atoms): 4 s on 1 vCPU (Intel Xeon).", "phonopy, phonon dispersion from given force constants (20 atoms): 1 s on 1 vCPU (Intel Xeon).", "Together these used 93 vCPU-hours."]}}